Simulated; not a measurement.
{"material": "I4₁/a BaWO₄(101) on I4₁/amd ScPO₄(100)", "family": "junctions of semiconductors and insulators", "design": {"substrate": "ScPO4", "film": "BaWO4", "fit": 1}, "method": "One abrupt interface between two stoichiometric slabs in vacuum, at 0 K, with the film strained to the substrate. Indices are on the axes of each space group's standard setting. Each crystal was relaxed beforehand in r²SCAN+rVV10 in VASP. The learned potential PET-MAD ranked its faces and endings, and with D3 chose the arrangement, and but for magnetic metals and some other magnets set the film's thinning and inner displacements and each slab's far face, which DFT holds as they are. r²SCAN+rVV10 in our DFT code (PAW, 480 eV, dipole correction) relaxed up to 6 Å on each side of the interface, and the same atoms of each slab alone, for up to three pairs of endings. The values are those of the pair with the highest work of separation less the cost of its two cuts, which is the potential's less what the bare slabs gain in DFT. Band edges are those of the unstrained bulk crystals in HSE06, plus any spin–orbit shift from r²SCAN in VASP, lined up by the atoms' potentials in each slab's middle, and followed to the interface along any field there.", "check_against_measurements": {"summary": "The valence offsets were compared with published measurements on 103 pairs, whatever face was measured, and the conduction offsets on 40, many of them derived from measured gaps. They were 0.91 and 0.93 eV off (root mean square). Half of the valence offsets were within 0.38 eV, but 19 missed by over 1 eV, and the worst by 3.9 eV. Sorted afterwards, those with a face that is said to be made neutral by a partly filled plane, or with a warning of a field, did no better than predicting no change, and those with a gap of over 6 eV were about 1.2 eV off. The work and the dipole are unchecked. About a fifth of the library was added after this comparison: most of its magnets, ordered alloys and semimetals, every crystal of over 24 atoms, and those with Pr, Nd or a noble gas.", "properties": {"valence offset": {"bar": "missed, with a mean error in a change of 0.92 eV, against a bar of 0.35 and 1.76 for predicting no change", "least_change_taken_as_resolved": "0.95 eV"}, "conduction offset": {"bar": "missed, with a mean error in a change of 0.70 eV, against a bar of 0.35 and 1.42 for predicting no change", "least_change_taken_as_resolved": "0.95 eV"}}}, "known_limit": "Our DFT code often warns that a k-mesh, which is shifted off Γ, lacks the crystal's symmetry. For 107 bulk crystals with that warning, the HSE06 gaps were within 0.1 eV of VASP's. Its effect on the slabs is untested.", "warnings": ["Nothing tests how far the two crystals would react in time, or whether this interface could be grown. Other faces, endings or oxygen contents can give very different values."], "caution": "Some of these results are doubtful; see the notes after them.", "substrate": {"formula": "ScPO4", "space_group": "I4_1/amd", "lattice_lengths_A": [6.562, 6.562, 5.797], "face": "(100)", "cells_in_the_ending": 1, "outer_planes_before_relaxing": "O₂, Sc₂P₂O₄ at 1.2 Å, O₂ at 2.4 Å", "on_the_relaxed_bare_face": "each element's outermost atom lies at a depth of 0.0 Å for O, 1.1 Å for P and 1.2 Å for Sc", "hse06_gap_eV": 6.71, "r2scan_rvv10_gap_without_spin_orbit_coupling_eV": 5.22, "spin_orbit_coupling_included": false, "bare_ionisation_energy_eV": 9.12, "bare_electron_affinity_eV": 2.41}, "film": {"formula": "BaWO4", "space_group": "I4_1/a", "lattice_lengths_A": [5.609, 5.609, 12.56], "face": "(101)", "cells_in_the_ending": 1, "outer_planes_before_relaxing": "BaO, O at 0.5 Å, O at 1.0 Å, WO at 1.4 Å", "on_the_relaxed_bare_face": "each element's outermost atom lies at a depth of 0.0 Å for O, 0.1 Å for Ba and 1.2 Å for W", "note": "The lattice lengths are the unstrained crystal's, and the bare levels the strained film's.", "hse06_gap_eV": 6.22, "r2scan_rvv10_gap_without_spin_orbit_coupling_eV": 5.19, "spin_orbit_coupling_included": true, "bare_ionisation_energy_eV": 6.52, "bare_electron_affinity_eV": 0.31}, "fit": "2 cells of BaWO₄(101) on 2 of ScPO₄(100), with [010] along [001], in 76.1 Å² and 240 atoms; the film is strained by +3.4% and −4.6% in the plane and +0.5% along its normal", "values": {"valence_offset_eV": -0.26, "conduction_offset_eV": -0.75, "work_of_separation_J_per_m2": 0.66, "shortest_distance_across_A": 2.07, "interface_dipole_eV": -2.86, "alignment": "staggered (type II), with the lower conduction edge in BaWO₄ and the higher valence edge in ScPO₄"}, "standard_errors": {}, "definitions": {"valence_offset_eV": "The film's valence edge less the substrate's.", "conduction_offset_eV": "The film's conduction edge less the substrate's.", "work_of_separation_J_per_m2": "The energy to part the interface into two relaxed slabs, with the film still strained.", "shortest_distance_across_A": "The shortest distance between an atom of the substrate and one of the film.", "interface_dipole_eV": "How far joining raises the film's levels against the substrate's, from where a common vacuum level puts them."}, "search": ["the learned potential PET-MAD, with D3's dispersion, relaxed 32 placings, and has a work of separation of 0.68 J/m² for this one", "ScPO₄ ends, before relaxing and in one cell of its face, in O₂, Sc₂P₂O₄ at 1.2 Å, O₂ at 2.4 Å", "BaWO₄ ends, before relaxing and in one cell of its face, in BaO, O at 0.5 Å, O at 1.0 Å, WO at 1.4 Å"], "other_endings": [], "bonding": "shortest distance across 2.07 Å (O–Sc, the film's atom first); contacts within 1.17 times their covalent radii and 0.7 Å of both atoms' shortest: O–Sc 2.6 per nm² at 2.07–2.14 Å, Ba–O 7.9 per nm² at 2.65–3.19 Å", "structure": {"cell_A": [[5.797, 0.0, 0.0], [0.0, 13.124, 0.0], [0.0, 0.0, 53.76]], "symbols": "O O Sc Sc P P O O O O O O O O Sc Sc P P O O O O O O O O Sc Sc P P O O O O O O O O Sc Sc P P O O O O O O O O Sc Sc P P O O O O O O O O Sc Sc P P O O O O O O O O Sc Sc P P O O O O O O O O Sc Sc P P O O O O O O O O Sc Sc P P O O O O O O O O Sc Sc P P O O O O O O O O Sc Sc P P O O O O O O O O Sc Sc P P O O O O O O Ba O O O W O O W O O O Ba Ba O O O W O O W O O O Ba Ba O O O W O O W O O O Ba Ba O O O W O O W O O O Ba Ba O O O W O O W O O O Ba Ba O O O W O O W O O O Ba Ba O O O W O O W O O O Ba Ba O O O W O O W O O O Ba", "substrate_atoms": 144, "positions_from_the_learned_potential_A": [[4.74, 3.28, 6.99], [5.4, 6.56, 6.99], [1.36, 13.12, 8.24], [2.99, 3.28, 8.24], [5.79, 3.28, 8.08], [4.35, 6.56, 8.08], [1.02, 2.11, 8.06], [3.33, 1.17, 8.07], [1.02, 4.45, 8.06], [3.33, 5.39, 8.06], [5.25, 6.56, 9.36], [4.89, 3.28, 9.36], [1.91, 13.12, 10.26], [2.43, 3.28, 10.26], [4.37, 3.28, 11.44], [5.78, 0.0, 11.44], [2.89, 13.12, 11.45], [1.45, 3.28, 11.45], [3.86, 5.37, 11.45], [0.48, 4.47, 11.45], [3.86, 1.19, 11.45], [0.48, 2.09, 11.45], [2.42, 3.28, 12.64], [1.93, 0.0, 12.64], [4.83, 3.28, 13.55], [5.32, 0.0, 13.55], [1.45, 0.0, 14.73], [2.9, 3.28, 14.73], [0.0, 3.28, 14.73], [4.35, 0.0, 14.73], [0.97, 2.1, 14.73], [3.38, 1.19, 14.73], [0.97, 4.47, 14.73], [3.38, 5.38, 14.73], [5.32, 0.0, 15.92], [4.83, 3.28, 15.92], [1.93, 0.0, 16.83], [2.42, 3.28, 16.83], [4.35, 3.28, 18.01], [0.0, 0.0, 18.01], [2.9, 0.0, 18.01], [1.45, 3.28, 18.01], [3.87, 5.38, 18.01], [0.48, 4.47, 18.01], [3.87, 1.19, 18.01], [0.48, 2.1, 18.01], [2.42, 3.28, 19.2], [1.93, 0.0, 19.2], [4.83, 3.28, 20.11], [5.32, 0.0, 20.11], [1.46, 13.12, 21.31], [2.89, 3.28, 21.27], [0.02, 3.29, 21.27], [4.36, 0.01, 21.31], [0.98, 2.1, 21.27], [3.38, 1.2, 21.29], [0.97, 4.48, 21.27], [3.39, 5.37, 21.31], [5.35, 0.04, 22.48], [4.83, 3.29, 22.46], [1.96, 0.09, 23.39], [2.36, 3.29, 23.35], [4.3, 3.32, 24.42], [0.09, 13.1, 24.65], [2.94, 0.02, 24.58], [1.45, 3.28, 24.62], [3.89, 5.38, 24.66], [0.45, 4.46, 24.67], [3.95, 1.2, 24.65], [0.43, 2.13, 24.68], [2.51, 3.24, 25.71], [1.9, 6.6, 25.82], [4.74, 9.84, 6.99], [5.4, 0.0, 6.99], [1.36, 6.56, 8.24], [2.99, 9.84, 8.24], [5.79, 9.84, 8.08], [4.35, 13.12, 8.08], [1.02, 8.67, 8.06], [3.33, 7.73, 8.07], [1.02, 11.01, 8.06], [3.33, 11.96, 8.06], [5.25, 13.12, 9.36], [4.89, 9.84, 9.36], [1.91, 6.56, 10.26], [2.43, 9.84, 10.26], [4.37, 9.84, 11.44], [5.78, 6.56, 11.44], [2.89, 6.56, 11.45], [1.45, 9.84, 11.45], [3.86, 11.94, 11.45], [0.48, 11.03, 11.45], [3.86, 7.75, 11.45], [0.48, 8.65, 11.45], [2.42, 9.84, 12.64], [1.93, 6.56, 12.64], [4.83, 9.84, 13.55], [5.32, 6.56, 13.55], [1.45, 6.56, 14.73], [2.9, 9.84, 14.73], [0.0, 9.84, 14.73], [4.35, 6.56, 14.73], [0.97, 8.66, 14.73], [3.38, 7.75, 14.73], [0.97, 11.03, 14.73], [3.38, 11.94, 14.73], [5.32, 6.56, 15.92], [4.83, 9.84, 15.92], [1.93, 6.56, 16.83], [2.42, 9.84, 16.83], [4.35, 9.84, 18.01], [0.0, 6.56, 18.01], [2.9, 6.56, 18.01], [1.45, 9.84, 18.01], [3.87, 11.94, 18.01], [0.48, 11.03, 18.01], [3.87, 7.75, 18.01], [0.48, 8.66, 18.01], [2.42, 9.84, 19.2], [1.93, 6.56, 19.2], [4.83, 9.84, 20.11], [5.32, 6.56, 20.11], [1.47, 6.58, 21.31], [2.91, 9.85, 21.3], [0.0, 9.84, 21.3], [4.36, 6.56, 21.31], [0.98, 8.65, 21.28], [3.38, 7.74, 21.31], [0.98, 11.02, 21.3], [3.38, 11.95, 21.32], [5.34, 6.55, 22.5], [4.82, 9.81, 22.48], [1.95, 6.55, 23.44], [2.41, 9.76, 23.36], [4.3, 9.86, 24.62], [0.03, 6.55, 24.62], [2.9, 6.57, 24.67], [1.44, 9.85, 24.54], [3.9, 11.95, 24.49], [0.49, 11.05, 24.43], [3.92, 7.72, 24.7], [0.45, 8.66, 24.64], [2.36, 9.89, 25.75], [2.03, 0.03, 25.79], [1.03, 13.0, 46.66], [5.67, 8.4, 46.77], [1.67, 10.58, 46.35], [4.63, 11.6, 45.86], [0.99, 9.13, 45.6], [5.25, 1.43, 45.32], [2.6, 13.12, 44.54], [3.9, 11.91, 44.29], [0.18, 9.52, 44.04], [3.1, 10.5, 43.55], [5.2, 12.46, 43.18], [1.0, 1.5, 42.97], [1.02, 10.77, 41.7], [2.6, 12.94, 41.51], [1.79, 8.29, 41.18], [4.67, 9.33, 40.73], [3.9, 0.35, 40.4], [5.22, 12.31, 40.13], [2.61, 10.89, 39.41], [3.94, 9.72, 39.14], [3.17, 0.75, 38.82], [3.14, 8.34, 38.37], [5.24, 10.25, 38.03], [1.01, 12.42, 37.84], [1.02, 8.59, 36.56], [2.6, 10.76, 36.36], [4.69, 12.67, 36.04], [1.77, 0.59, 35.58], [3.9, 11.29, 35.25], [5.22, 10.13, 34.98], [2.61, 8.71, 34.26], [1.04, 0.98, 34.0], [3.17, 11.69, 33.67], [0.25, 12.72, 33.22], [5.24, 8.07, 32.88], [1.01, 10.24, 32.69], [3.87, 12.98, 31.35], [2.6, 8.58, 31.27], [4.65, 10.46, 31.23], [0.49, 11.03, 28.83], [4.04, 9.07, 30.31], [2.02, 1.22, 29.96], [3.75, 12.39, 28.79], [4.94, 11.46, 27.8], [3.53, 9.79, 28.78], [4.88, 10.09, 26.59], [5.37, 12.84, 26.71], [3.35, 1.63, 27.64], [3.93, 6.44, 46.66], [2.77, 1.84, 46.77], [4.57, 4.02, 46.35], [1.73, 5.03, 45.86], [3.89, 2.57, 45.6], [2.36, 7.99, 45.32], [5.5, 6.56, 44.54], [1.01, 5.35, 44.29], [3.08, 2.95, 44.04], [0.21, 3.93, 43.55], [2.3, 5.9, 43.18], [3.9, 8.07, 42.97], [3.92, 4.21, 41.7], [5.5, 6.38, 41.51], [4.69, 1.73, 41.18], [1.77, 2.77, 40.73], [1.0, 6.91, 40.4], [2.32, 5.75, 40.13], [5.51, 4.33, 39.41], [1.04, 3.16, 39.14], [0.27, 7.31, 38.82], [0.25, 1.78, 38.37], [2.34, 3.69, 38.03], [3.91, 5.86, 37.84], [3.92, 2.03, 36.56], [5.5, 4.2, 36.36], [1.79, 6.11, 36.04], [4.67, 7.15, 35.58], [1.0, 4.73, 35.25], [2.32, 3.57, 34.98], [5.51, 2.14, 34.26], [3.94, 7.54, 34.0], [0.27, 5.13, 33.67], [3.14, 6.16, 33.22], [2.34, 1.5, 32.88], [3.91, 3.68, 32.69], [1.16, 6.36, 31.37], [5.26, 2.03, 31.08], [1.82, 3.89, 30.87], [5.03, 5.09, 30.13], [0.88, 2.57, 30.09], [5.45, 8.01, 29.97], [2.95, 6.87, 29.14], [4.21, 5.67, 28.64], [0.38, 2.82, 28.43], [3.44, 4.25, 28.01], [5.24, 6.39, 27.35], [1.26, 8.47, 27.72]], "relaxed_positions_A": [[4.74, 3.28, 6.99], [5.4, 6.56, 6.99], [1.36, 13.12, 8.24], [2.99, 3.28, 8.24], [5.79, 3.28, 8.08], [4.35, 6.56, 8.08], [1.02, 2.11, 8.06], [3.33, 1.17, 8.07], [1.02, 4.45, 8.06], [3.33, 5.39, 8.06], [5.25, 6.56, 9.36], [4.89, 3.28, 9.36], [1.91, 13.12, 10.26], [2.43, 3.28, 10.26], [4.37, 3.28, 11.44], [5.78, 0.0, 11.44], [2.89, 13.12, 11.45], [1.45, 3.28, 11.45], [3.86, 5.37, 11.45], [0.48, 4.47, 11.45], [3.86, 1.19, 11.45], [0.48, 2.09, 11.45], [2.42, 3.28, 12.64], [1.93, 0.0, 12.64], [4.83, 3.28, 13.55], [5.32, 0.0, 13.55], [1.45, 0.0, 14.73], [2.9, 3.28, 14.73], [0.0, 3.28, 14.73], [4.35, 0.0, 14.73], [0.97, 2.1, 14.73], [3.38, 1.19, 14.73], [0.97, 4.47, 14.73], [3.38, 5.38, 14.73], [5.32, 0.0, 15.92], [4.83, 3.28, 15.92], [1.93, 0.0, 16.83], [2.42, 3.28, 16.83], [4.35, 3.28, 18.01], [0.0, 0.0, 18.01], [2.9, 0.0, 18.01], [1.45, 3.28, 18.01], [3.87, 5.38, 18.01], [0.48, 4.47, 18.01], [3.87, 1.19, 18.01], [0.48, 2.1, 18.01], [2.42, 3.28, 19.2], [1.93, 0.0, 19.2], [4.83, 3.28, 20.11], [5.32, 0.0, 20.11], [1.45, 13.12, 21.3], [2.89, 3.28, 21.27], [0.02, 3.29, 21.27], [4.36, 0.01, 21.31], [0.98, 2.1, 21.27], [3.38, 1.2, 21.29], [0.98, 4.48, 21.28], [3.39, 5.37, 21.31], [5.35, 0.04, 22.49], [4.83, 3.29, 22.47], [1.96, 0.09, 23.39], [2.36, 3.29, 23.36], [4.31, 3.31, 24.43], [0.08, 13.1, 24.64], [2.94, 0.01, 24.57], [1.45, 3.28, 24.62], [3.9, 5.37, 24.66], [0.45, 4.46, 24.67], [3.95, 1.2, 24.64], [0.43, 2.12, 24.69], [2.51, 3.24, 25.72], [1.91, 6.59, 25.82], [4.74, 9.84, 6.99], [5.4, 0.0, 6.99], [1.36, 6.56, 8.24], [2.99, 9.84, 8.24], [5.79, 9.84, 8.08], [4.35, 13.12, 8.08], [1.02, 8.67, 8.06], [3.33, 7.73, 8.07], [1.02, 11.01, 8.06], [3.33, 11.96, 8.06], [5.25, 13.12, 9.36], [4.89, 9.84, 9.36], [1.91, 6.56, 10.26], [2.43, 9.84, 10.26], [4.37, 9.84, 11.44], [5.78, 6.56, 11.44], [2.89, 6.56, 11.45], [1.45, 9.84, 11.45], [3.86, 11.94, 11.45], [0.48, 11.03, 11.45], [3.86, 7.75, 11.45], [0.48, 8.65, 11.45], [2.42, 9.84, 12.64], [1.93, 6.56, 12.64], [4.83, 9.84, 13.55], [5.32, 6.56, 13.55], [1.45, 6.56, 14.73], [2.9, 9.84, 14.73], [0.0, 9.84, 14.73], [4.35, 6.56, 14.73], [0.97, 8.66, 14.73], [3.38, 7.75, 14.73], [0.97, 11.03, 14.73], [3.38, 11.94, 14.73], [5.32, 6.56, 15.92], [4.83, 9.84, 15.92], [1.93, 6.56, 16.83], [2.42, 9.84, 16.83], [4.35, 9.84, 18.01], [0.0, 6.56, 18.01], [2.9, 6.56, 18.01], [1.45, 9.84, 18.01], [3.87, 11.94, 18.01], [0.48, 11.03, 18.01], [3.87, 7.75, 18.01], [0.48, 8.66, 18.01], [2.42, 9.84, 19.2], [1.93, 6.56, 19.2], [4.83, 9.84, 20.11], [5.32, 6.56, 20.11], [1.47, 6.58, 21.31], [2.91, 9.84, 21.3], [0.0, 9.84, 21.3], [4.36, 6.56, 21.31], [0.98, 8.65, 21.28], [3.38, 7.74, 21.31], [0.98, 11.02, 21.3], [3.38, 11.95, 21.32], [5.34, 6.55, 22.5], [4.82, 9.81, 22.48], [1.96, 6.56, 23.44], [2.42, 9.76, 23.36], [4.3, 9.85, 24.61], [0.03, 6.55, 24.61], [2.9, 6.56, 24.67], [1.44, 9.85, 24.55], [3.9, 11.95, 24.49], [0.48, 11.05, 24.44], [3.92, 7.72, 24.7], [0.45, 8.66, 24.64], [2.36, 9.89, 25.75], [2.03, 0.02, 25.79], [1.03, 13.01, 46.64], [5.67, 8.41, 46.75], [1.67, 10.59, 46.33], [4.63, 11.61, 45.85], [0.99, 9.14, 45.58], [5.25, 1.44, 45.3], [2.6, 13.13, 44.52], [3.91, 11.92, 44.27], [0.18, 9.53, 44.02], [3.1, 10.51, 43.54], [5.2, 12.47, 43.16], [1.0, 1.51, 42.96], [1.03, 10.78, 41.69], [2.6, 12.95, 41.49], [1.79, 8.3, 41.17], [4.67, 9.34, 40.71], [3.9, 0.36, 40.38], [5.22, 12.32, 40.11], [2.61, 10.9, 39.39], [3.94, 9.73, 39.13], [3.17, 0.76, 38.8], [3.14, 8.35, 38.35], [5.24, 10.26, 38.01], [1.01, 12.43, 37.82], [1.03, 8.6, 36.54], [2.6, 10.77, 36.35], [4.69, 12.68, 36.02], [1.77, 0.6, 35.57], [3.9, 11.3, 35.24], [5.22, 10.14, 34.97], [2.61, 8.72, 34.24], [1.04, 0.99, 33.98], [3.17, 11.7, 33.65], [0.25, 12.73, 33.2], [5.24, 8.08, 32.87], [1.01, 10.25, 32.67], [3.87, 13.0, 31.35], [2.61, 8.59, 31.27], [4.65, 10.49, 31.21], [0.51, 11.05, 28.79], [4.05, 9.08, 30.31], [2.03, 1.23, 29.96], [3.75, 12.37, 28.8], [4.93, 11.46, 27.78], [3.53, 9.78, 28.77], [4.88, 10.08, 26.59], [5.35, 12.85, 26.7], [3.34, 1.61, 27.63], [3.93, 6.45, 46.64], [2.77, 1.85, 46.75], [4.57, 4.03, 46.33], [1.73, 5.05, 45.85], [3.89, 2.58, 45.58], [2.36, 8.0, 45.3], [5.5, 6.57, 44.52], [1.01, 5.36, 44.27], [3.08, 2.96, 44.02], [0.21, 3.94, 43.54], [2.3, 5.91, 43.16], [3.9, 8.08, 42.96], [3.92, 4.22, 41.69], [5.5, 6.39, 41.49], [4.69, 1.74, 41.17], [1.77, 2.78, 40.71], [1.0, 6.92, 40.38], [2.33, 5.76, 40.11], [5.51, 4.34, 39.39], [1.04, 3.17, 39.13], [0.27, 7.32, 38.8], [0.25, 1.79, 38.35], [2.34, 3.7, 38.01], [3.91, 5.87, 37.82], [3.92, 2.04, 36.54], [5.5, 4.21, 36.35], [1.79, 6.12, 36.02], [4.67, 7.16, 35.57], [1.0, 4.74, 35.24], [2.33, 3.58, 34.97], [5.51, 2.15, 34.24], [3.94, 7.55, 33.98], [0.27, 5.14, 33.65], [3.14, 6.17, 33.2], [2.34, 1.52, 32.87], [3.91, 3.69, 32.67], [1.15, 6.38, 31.36], [5.27, 2.04, 31.06], [1.82, 3.91, 30.86], [5.03, 5.08, 30.15], [0.89, 2.59, 30.08], [5.45, 8.02, 29.96], [2.92, 6.85, 29.14], [4.2, 5.66, 28.65], [0.4, 2.84, 28.42], [3.43, 4.23, 28.02], [5.24, 6.38, 27.37], [1.26, 8.46, 27.72]], "largest_force_eV_per_A": 0.044}, "notes_on_the_results": {"warnings": ["The joined cell has rearranged, moving an atom of O in BaWO₄ by 3.0 Å, and another search could end elsewhere."]}, "run_times": ["structure search with the learned potential PET-MAD and D3 (240 atoms): 1,399 s on 16 vCPUs (AMD EPYC).", "r²SCAN+rVV10 potentials and edges of a bulk crystal in our DFT code, 2 runs (12 atoms): 5 to 6 s each on 16 vCPUs (AMD EPYC).", "HSE06 band edges of a bulk crystal in our DFT code, 2 runs (12 atoms): 14 to 25 s each on 16 vCPUs (AMD EPYC, Intel Xeon).", "r²SCAN+rVV10 relaxation of a slab in our DFT code, 3 runs (96 to 240 atoms): 89 to 648 s each on 16 vCPUs (AMD EPYC).", "r²SCAN+rVV10 single point of a slab in our DFT code, 3 runs (96 to 240 atoms): 55 to 268 s each on 16 vCPUs (AMD EPYC)."]}